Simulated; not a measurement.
{"formula": "CaPdF5", "space_group": "C2/c", "property": "Bader charges", "method": {"name": "r²SCAN, with Bader's analysis of the density", "program": "our DFT code", "known_error": "In our tests on over 100 crystals, our DFT code's and VASP's mean charges of an element differed by 0.01 e in the median, and by about 0.3 e at most, in perchlorates, where our DFT code's match a calculation with all the electrons."}, "notes": ["A Bader charge is not an oxidation state: in a salt it's usually smaller, and in an alloy it also counts how the atoms share the space.", "Our own script averages the atoms' charges, and gives any maximum of the density on a bond between two like atoms of a non-metal or metalloid to those atoms.", "The remaining notes are on the crystal's structure and ground state.", "r²SCAN can choose the wrong magnetic order, or give one to a crystal that really has none."], "caution": "The crystal's structure or ground state is in some doubt; see the notes after the results.", "structure": {"cell": {"a": 9.207, "b": 6.43, "c": 8.121, "beta": 116.32}, "sites": [["Ca", "4e", 0, 0.4574, 0.25], ["Pd", "4a", 0, 0, 0], ["F", "4e", 0, 0.0972, 0.25], ["F", "8f", 0.0082, 0.3055, 0.972], ["F", "8f", 0.2338, 0.0145, 0.6202]], "relaxed_in": "r²SCAN", "starting_structure": "a guess, made by putting other elements into another crystal's structure, and relaxing or resizing it with learned potentials"}, "values": {"mean_charges_e": {"Ca": 1.72, "Pd": 1.65, "F": -0.67}, "mean_basin_volumes_Å3": {"Ca": 12.0, "Pd": 12.4, "F": 16.1}}, "ground_state": {"method": "r²SCAN", "program": "our DFT code", "energy_above_hull_meV_per_atom": 23, "magnetic_order": "antiferromagnetic"}, "notes_on_the_results": {"notes": ["The basins leave out 3% of the cell, where the density is under 0.001 electrons per bohr³.", "The remaining notes are on the crystal's structure and ground state.", "Without a U, the gap in r²SCAN of a compound with moments on an open d shell can be several times too narrow."]}, "run_times": {"this_property": ["Our DFT code, r²SCAN single point with Bader charges (14 atoms, 189 k-points, spin-polarised): 48 s on 16 vCPUs (AMD EPYC)."]}}